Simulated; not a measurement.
{"material": "amorphous As₂₆Ge₁₅Te₅₉", "family": "chalcogenide glasses", "design": {"Ge": 15, "As": 26, "Sb": 0, "Si": 0, "Ga": 0, "chalcogens": {"Te": 100}}, "nominal_atomic_percent": {"As": 26, "Ge": 15, "Te": 59.0}, "method": "One small cell of this glass, which a learned potential quenched from the melt. r²SCAN-D3 in the DFT code relaxed the atoms without spin, in a cell whose volume the potential had set, and HSE06 was run on the result. A gap lies between a cell's highest filled and lowest empty levels at Γ. The gap without tail states leaves about four orbitals per hundred atoms out of each band. The formation energy is from the elements' crystals, with no correction. The quench is many orders of magnitude faster than any real melt's, and the glass has no hydrogen or pores, so a deposited film may be denser or lighter. This composition may crystallise or unmix when it is really melted. In tests r²SCAN-D3 lowered the potential's resting cells by 20 to 75 meV/atom, so the potential's structures are approximate.", "check_against_measurements": "None of these values has been checked against measurements.", "atoms_in_the_cell": {"As": 20, "Ge": 12, "Te": 46}, "shows_crystalline_order": false, "formation_energy_ev_per_atom": 0.078, "r2scan_gap_ev": 0.282, "r2scan_gap_without_tail_states_ev": 1.012, "hse06_gap_ev": 0.43, "hse06_gap_without_tail_states_ev": 1.356, "relaxation": {"converged": true, "steps": 14, "energy_change_ev": -2.901, "largest_force_left_ev_per_angstrom": 0.039}, "structure_from_the_learned_potential": {"cubic_cell_side_angstrom": 13.77, "positions_angstrom": {"As": [[11.397, 4.401, 2.012], [4.956, 7.36, 5.67], [0.484, 2.651, 11.089], [10.646, 0.716, 1.92], [2.543, 8.131, 12.171], [10.948, 5.667, 11.732], [5.279, 13.149, 0.667], [8.367, 11.049, 5.944], [8.299, 0.156, 1.148], [4.907, 7.921, 11.467], [3.368, 5.719, 4.667], [1.905, 0.76, 0.254], [10.974, 2.62, 5.33], [2.169, 10.908, 2.338], [9.875, 2.722, 3.082], [12.988, 7.055, 12.205], [5.303, 10.378, 11.484], [6.912, 5.912, 6.233], [12.37, 10.912, 2.666], [2.024, 0.706, 11.558]], "Ge": [[13.276, 0.414, 0.91], [10.936, 3.821, 13.409], [1.308, 8.534, 6.994], [3.588, 1.952, 6.141], [2.949, 12.332, 0.463], [4.889, 13.501, 3.119], [9.931, 7.937, 8.01], [8.046, 2.724, 10.851], [8.847, 10.472, 13.652], [12.221, 8.578, 8.753], [10.614, 12.491, 3.343], [4.151, 2.045, 11.629]], "Te": [[3.12, 1.608, 3.588], [5.789, 4.584, 8.303], [4.264, 7.516, 8.907], [0.032, 3.362, 2.182], [3.252, 9.942, 8.087], [6.588, 4.034, 4.423], [13.151, 10.291, 7.016], [9.028, 6.885, 13.026], [2.687, 10.888, 12.01], [10.446, 12.775, 5.907], [8.457, 2.934, 13.502], [2.952, 7.84, 0.971], [1.5, 7.602, 4.532], [4.246, 5.344, 0.908], [9.512, 8.704, 5.57], [12.444, 11.702, 0.169], [13.637, 0.83, 7.878], [7.481, 5.31, 10.485], [10.278, 12.978, 9.513], [6.251, 1.821, 6.574], [8.352, 11.432, 2.463], [6.75, 5.952, 2.164], [7.411, 11.204, 8.42], [13.54, 2.288, 4.793], [7.136, 0.282, 4.325], [4.11, 11.208, 4.088], [10.305, 7.976, 1.542], [5.012, 2.026, 0.354], [6.172, 9.832, 0.119], [6.079, 1.058, 10.202], [0.266, 6.716, 8.58], [9.967, 5.305, 8.015], [1.491, 4.347, 12.852], [12.158, 9.386, 11.239], [8.707, 12.923, 12.517], [13.017, 12.764, 9.954], [12.995, 7.526, 1.041], [2.646, 4.341, 6.79], [11.016, 5.272, 5.463], [3.554, 4.502, 10.923], [8.106, 8.845, 9.67], [2.472, 0.008, 7.531], [5.97, 8.334, 3.43], [10.038, 2.014, 9.201], [0.452, 12.61, 3.497], [12.149, 1.684, 12.413]]}}, "structure_relaxed_by_dft": {"cubic_cell_side_angstrom": 13.77, "positions_angstrom": {"As": [[11.719, 4.552, 2.095], [4.929, 7.1, 5.612], [0.558, 2.678, 11.332], [10.604, 0.942, 1.986], [2.5, 8.063, 12.101], [11.046, 5.648, 11.761], [4.989, 12.755, 0.574], [8.452, 10.971, 5.775], [8.316, 0.891, 1.006], [4.935, 8.015, 11.561], [3.334, 5.542, 4.54], [1.941, 0.544, 0.322], [10.994, 2.914, 5.394], [1.8, 10.655, 2.373], [10.03, 3.009, 3.148], [13.128, 6.977, 12.162], [5.125, 10.485, 11.514], [6.907, 5.663, 6.063], [12.167, 11.053, 2.919], [2.133, 0.757, 11.676]], "Ge": [[13.225, 0.511, 0.994], [11.073, 3.904, 13.511], [1.399, 8.537, 7.04], [3.471, 1.783, 6.05], [2.656, 12.005, 0.464], [4.669, 13.111, 3.05], [10.163, 7.969, 8.071], [8.153, 2.346, 10.9], [9.544, 10.918, 13.607], [12.482, 8.595, 8.768], [10.427, 12.691, 3.375], [4.129, 2.322, 11.721]], "Te": [[3.075, 1.411, 3.484], [5.713, 4.515, 8.164], [4.687, 7.7, 8.946], [0.136, 3.148, 1.964], [3.326, 9.952, 8.091], [6.413, 3.756, 4.287], [13.269, 10.302, 6.929], [9.188, 7.201, 12.717], [2.384, 10.795, 11.839], [10.304, 12.868, 5.97], [8.432, 3.326, 13.667], [2.703, 7.81, 0.906], [1.504, 7.48, 4.632], [4.299, 5.124, 0.862], [9.621, 8.633, 5.614], [12.22, 11.512, 0.336], [13.549, 1.417, 7.865], [7.607, 4.912, 10.251], [10.295, 12.837, 9.62], [6.113, 1.666, 6.425], [8.424, 11.404, 2.313], [6.895, 5.903, 2.183], [7.203, 10.82, 8.027], [13.496, 2.188, 5.082], [6.871, 13.658, 4.307], [3.75, 10.899, 4.078], [10.193, 7.562, 1.47], [5.129, 2.45, 0.372], [5.988, 10.303, 0.171], [5.849, 1.097, 10.246], [0.532, 6.702, 8.668], [9.962, 5.353, 8.013], [1.507, 4.373, 13.163], [12.545, 9.433, 11.263], [8.808, 13.366, 12.537], [12.902, 12.763, 10.372], [13.107, 7.552, 0.936], [2.717, 4.205, 6.745], [11.198, 5.522, 5.409], [3.291, 4.657, 10.865], [8.784, 9.414, 9.8], [2.269, 0.177, 7.719], [5.725, 8.147, 3.365], [9.972, 1.724, 8.952], [0.384, 12.643, 3.553], [12.118, 1.662, 12.408]]}}, "run_times": ["a learned potential's quench at 0.5 K/ps in LAMMPS, 4 melts to a run, 4 runs (400 atoms): 5,879 to 6,152 s each on 4 vCPUs (AMD EPYC).", "a learned potential's quench of 6 small cells in LAMMPS (78 atoms): 169 s on 4 vCPUs (AMD EPYC).", "r²SCAN-D3 relaxation, 6 runs (78 to 83 atoms): 156 to 1,014 s each on 16 vCPUs (Intel Xeon).", "r²SCAN-D3 single point, 6 runs (78 to 83 atoms): 14 to 27 s each on 16 vCPUs (Intel Xeon).", "HSE06 single point, 6 runs (78 to 83 atoms): 45 to 103 s each on 16 vCPUs (Intel Xeon)."]}